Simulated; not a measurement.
{"property": "wetting of a surface by a metal: the energies of its first pseudomorphic layers", "metal": "Rh", "substrate": "bare WC(0001), ending in W", "series": ["Whole layers on bare WC(0001), ending in W, by the metal", "Whole layers of Rh, by the substrate"], "slab": "The slab was cut from the bulk crystal, with 7 atomic layers, and W outermost on both sides. The lowest 3 are held at the bulk's places. Its cell has 7 atoms.", "method": "Plane-wave PAW DFT, with a dipole correction, a 16×16 k-mesh and 0.15 eV of Gaussian smearing, from which the energies are extrapolated to none. r²SCAN+rVV10 (cutoff 450 eV) chose the structures. PBEsol (420 eV), rev-vdW-DF2 (420 eV) and RPBE (420 eV) relaxed those again wherever they give a value, with no wider search. All are on r²SCAN+rVV10's lattice. In the DFT code each final energy had a search for lower electronic states with collinear spins, which doesn't try every magnetic order. There is no spin–orbit, zero-point or thermal term, and no vibrations were calculated. The free atom is in each method's lowest state, which needn't be the real atom's.", "search": "Each layer has one atom in the face's smallest cell. It was relaxed from several symmetric places on each of the lowest stacks so far. Each method then relaxed the best again from a shifted start with no symmetry, while the other places may be saddles. The face's smallest cell allows nothing with a longer period, such as a slightly denser or looser layer, a dislocation, a ripple, or an alloy or antiferromagnetic order within a layer, any of which could lie lower. The clean face is unreconstructed too, which favours wetting where the real one reconstructs.", "definitions": "A layer's energy is the best stack's with it less the best without it, for each atom, over the unstrained bulk metal. If the first is negative, a whole layer is lower than large islands on this bare surface, so the metal wets it in equilibrium. If it's positive, this pseudomorphic layer alone doesn't wet.", "known_errors": "This method missed our own mark against measurements. In r²SCAN+rVV10 the first layer's sign gave the observed growth in 29 of 35 pairs, and wrongly said 'wets' in 1 and 'does not wet' in 5, while guessing that metals alone are wetted gets 29. Most of the latter misses are cobalt's. Real growth needn't be in equilibrium, and no nitride or carbide was among those pairs. On twelve of their own faces, metals' layers, which should be zero, were within 0.04 eV of it (about 1% of their cohesive energies). The smallest cell can hold a layer that isn't stable. ", "layers'_energies_over_the_bulk_metal_eV": {"layer 1": {"r²SCAN+rVV10": -0.97, "PBEsol": -0.93, "rev-vdW-DF2": -0.96, "RPBE": -1.0}, "layer 2": {"r²SCAN+rVV10": 0.52, "PBEsol": 0.65, "rev-vdW-DF2": 0.55, "RPBE": 0.44}, "layer 3": {"r²SCAN+rVV10": 0.19, "PBEsol": 0.25, "rev-vdW-DF2": 0.21, "RPBE": 0.17}}, "agreement_on_the_sign": {"layer 1": "all 4 methods agree", "layer 2": "all 4 methods agree", "layer 3": "all 4 methods agree"}, "first_layer's_change_of_the_surface_energy_J_per_m2": {"r²SCAN+rVV10": -2.12, "PBEsol": -2.03, "rev-vdW-DF2": -2.1, "RPBE": -2.18}, "first_layer's_binding_against_free_atoms_eV": {"r²SCAN+rVV10": 6.76, "PBEsol": 7.6, "rev-vdW-DF2": 7.07, "RPBE": 5.98}, "free_atom's_unpaired_electrons": {"r²SCAN+rVV10": 3.0, "PBEsol": 3.0, "rev-vdW-DF2": 3.0, "RPBE": 3.0}, "bulk_metal_cohesive_energy_eV": {"r²SCAN+rVV10": 5.79, "PBEsol": 6.68, "rev-vdW-DF2": 6.11, "RPBE": 4.99}, "in_r²SCAN+rVV10": {"surface_cell_ang": [[2.518, 1.454], [-2.518, 1.454]], "bulk_metal": "fcc, with a = 3.788 Å", "principal_strains_of_the_layers_percent": {"against its own fcc (111)": [8.5, 8.5]}, "clean_slab": {"work_function_eV": 5.12}, "with 1 layer": {"neighbours_beneath_from_the_first_layer_up": ["3 W at 2.60 Å, and straight above C at a depth of 3.39 Å"], "top_layer's_other_places_over_this_one_eV": {"3 W at 2.63 Å": 0.35}, "bader_charges_from_the_first_layer_up_e": [-0.47], "Hirshfeld_moments_from_the_first_layer_up_muB": [0.0], "top_layer's_d_band_centre_within_-10_to_8_eV_of_the_Fermi_level_eV": -1.96, "work_function_eV": 3.71, "atoms_ang": ["W 0.000 0.000 2.000", "C -0.839 1.454 3.416", "W 0.000 0.000 4.833", "C -0.839 1.454 6.247", "W 0.000 0.000 7.669", "C -0.839 1.454 9.082", "W 0.000 0.001 10.485", "Rh 1.679 0.001 12.471"]}, "with 2 layers": {"neighbours_beneath_from_the_first_layer_up": ["3 W at 2.66 Å, and straight above C at a depth of 3.48 Å", "3 Rh at 2.67 Å, and straight above W at a depth of 4.14 Å"], "bader_charges_from_the_first_layer_up_e": [-0.32, -0.07], "Hirshfeld_moments_from_the_first_layer_up_muB": [0.47, 1.28], "top_layer's_d_band_centre_within_-10_to_8_eV_of_the_Fermi_level_eV": -1.55, "work_function_eV": 4.88, "atoms_ang": ["W 0.000 0.000 2.000", "C -0.839 1.454 3.416", "W 0.000 0.000 4.833", "C -0.839 1.454 6.244", "W 0.000 0.000 7.673", "C -0.840 1.454 9.078", "W 0.000 0.001 10.488", "Rh 1.678 0.001 12.555", "Rh 5.034 0.002 14.632"]}, "with 3 layers": {"neighbours_beneath_from_the_first_layer_up": ["3 W at 2.66 Å, and straight above C at a depth of 3.47 Å", "3 Rh at 2.73 Å, and straight above W at a depth of 4.22 Å", "3 Rh at 2.62 Å, and straight above Rh at a depth of 4.17 Å"], "bader_charges_from_the_first_layer_up_e": [-0.38, 0.01, -0.04], "Hirshfeld_moments_from_the_first_layer_up_muB": [0.28, 1.24, 1.47], "top_layer's_d_band_centre_within_-10_to_8_eV_of_the_Fermi_level_eV": -1.68, "work_function_eV": 4.81, "atoms_ang": ["W 0.000 0.000 2.000", "C -0.839 1.454 3.416", "W 0.000 0.000 4.833", "C -0.839 1.454 6.246", "W 0.000 0.000 7.671", "C -0.839 1.454 9.082", "W 0.000 0.000 10.485", "Rh 1.678 0.000 12.549", "Rh 5.035 0.001 14.706", "Rh 6.713 0.001 16.716"]}}, "run_times": ["r²SCAN+rVV10 relaxation of a clean slab (7 atoms): 46 s on 16 vCPUs (AMD EPYC).", "r²SCAN+rVV10 relaxation of whole layers, with the search for lower states, in the DFT code, 22 runs (8 to 10 atoms): 109 to 1,063 s each on 8 vCPUs (AMD EPYC, Intel Xeon).", "r²SCAN+rVV10 relaxation of whole layers from a shifted start, with no symmetry, in the DFT code, 3 runs (8 to 10 atoms): 23 to 65 s each on 8 vCPUs (AMD EPYC).", "PBEsol relaxation of a clean slab (7 atoms): 4 s on 16 vCPUs (AMD EPYC).", "PBEsol relaxation of whole layers, with the search for lower states, in the DFT code, 3 runs (8 to 10 atoms): 55 to 85 s each on 8 vCPUs (AMD EPYC).", "PBEsol relaxation of whole layers from a shifted start, with no symmetry, in the DFT code, 3 runs (8 to 10 atoms): 20 to 60 s each on 8 vCPUs (AMD EPYC).", "rev-vdW-DF2 relaxation of a clean slab (7 atoms): 7 s on 16 vCPUs (AMD EPYC).", "rev-vdW-DF2 relaxation of whole layers, with the search for lower states, in the DFT code, 3 runs (8 to 10 atoms): 69 to 115 s each on 8 vCPUs (AMD EPYC).", "rev-vdW-DF2 relaxation of whole layers from a shifted start, with no symmetry, in the DFT code, 3 runs (8 to 10 atoms): 23 to 58 s each on 8 vCPUs (AMD EPYC).", "RPBE relaxation of a clean slab (7 atoms): 4 s on 16 vCPUs (AMD EPYC).", "RPBE relaxation of whole layers, with the search for lower states, in the DFT code, 3 runs (8 to 10 atoms): 61 to 92 s each on 8 vCPUs (AMD EPYC).", "RPBE relaxation of whole layers from a shifted start, with no symmetry, in the DFT code, 3 runs (8 to 10 atoms): 16 to 52 s each on 8 vCPUs (AMD EPYC).", "r²SCAN+rVV10 single point of a clean slab, with the search for lower states, in the DFT code (7 atoms): 42 s on 16 vCPUs (AMD EPYC).", "r²SCAN+rVV10 states of a free atom in the DFT code (1 atoms): 35 s on 8 vCPUs (AMD EPYC).", "r²SCAN+rVV10 relaxation of a bulk metal in the DFT code (1 atoms): 9 s on 8 vCPUs (AMD EPYC).", "PBEsol single point of a clean slab, with the search for lower states, in the DFT code (7 atoms): 22 s on 16 vCPUs (AMD EPYC).", "PBEsol states of a free atom in the DFT code (1 atoms): 15 s on 8 vCPUs (AMD EPYC).", "PBEsol relaxation of a bulk metal in the DFT code (1 atoms): 8 s on 8 vCPUs (AMD EPYC).", "rev-vdW-DF2 single point of a clean slab, with the search for lower states, in the DFT code (7 atoms): 25 s on 16 vCPUs (AMD EPYC).", "rev-vdW-DF2 states of a free atom in the DFT code (1 atoms): 26 s on 8 vCPUs (AMD EPYC).", "rev-vdW-DF2 relaxation of a bulk metal in the DFT code (1 atoms): 8 s on 8 vCPUs (AMD EPYC).", "RPBE single point of a clean slab, with the search for lower states, in the DFT code (7 atoms): 21 s on 16 vCPUs (AMD EPYC).", "RPBE states of a free atom in the DFT code (1 atoms): 13 s on 8 vCPUs (AMD EPYC).", "RPBE relaxation of a bulk metal in the DFT code (1 atoms): 8 s on 8 vCPUs (AMD EPYC)."]}